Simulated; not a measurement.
{"series": "Selective deposition: each precursor on a layer of BuNH₂ [butylamine] on bare Mo(110)", "what_changes": "the precursor", "about": "These values are gathered from the members' own records, and the series may have further members that aren't given here. A pair of members is compared in the methods that have both. The methods disagree on it if two put it in opposite orders, each by more than any stated margin, and it's otherwise too close to tell if one is within that margin. Signs are counted likewise. A percentage is null where the mean size is within the margin. Agreement between methods doesn't show that they're right.", "quantities": [{"quantity": "the whole precursor's adsorption energy on the full layer, in eV", "methods_and_checks": ["Plane-wave PAW DFT on slabs in the DFT code. Learned potentials proposed the structures, r²SCAN+rVV10 converged them, and any other method is a single point on those. Energies have no zero-point terms. Each member has the fastest of its searched reactions, by transition-state theory at 250 °C and 10 Pa, so the sort can change along the series. A product can fall back until its by-product leaves, or until a further step uses it up, which is assumed to take a second. An H atom that splits off an arriving molecule on a metal is assumed not to return. The layer is one packing in a small periodic cell, on an ideal slab, and a missing molecule repeats in every cell. A real layer has a range of gaps, and boundaries and dirt, and can spread aside to make room. A co-reactant can also change it, as by hydrolysing a silane's remaining ligands. So these numbers don't say whether a real film grows. No barrier in a layer has been checked against a measurement. Forty cases on layers were searched again, from another seed and with twice the effort. In r²SCAN+rVV10, 76 bound states moved by 0.06 eV on average (5% of the binding), and three were lower by 0.2 to 0.9 eV. 126 reactions' tops moved by 0.15 eV (13% of their mean distance from the gas's level): 12 were lower by 0.2 to 1.3 eV, and 14 higher by 0.2 to 1.0. So the fastest rate at 250 °C moved over a hundredfold on 17 of 75 faces. Both searches share their potentials and their rules for sites, and can miss the same path. These are calculated steps on ideal slabs, and no forecast of whether or where a film grows, even where the methods agree. A rule that we built on such steps called 22 of 50 published cases of selective deposition rightly (44%), where always saying “no selectivity” gets 25."], "members": [{"member": "Mo(CO)₆ [hexacarbonylmolybdenum]", "r²SCAN+rVV10": -0.4, "rev-vdW-DF2": -0.31, "optB88-vdW": -0.5}, {"member": "MoCl₅ [molybdenum pentachloride]", "note": "It binds more strongly beyond a barrier to its entry. It's held by a transfer of charge, with no bond, and so this depends on its coverage.", "r²SCAN+rVV10": -1.67, "rev-vdW-DF2": -1.32, "optB88-vdW": -1.56}, {"member": "MoO₂Cl₂ [dichlorodioxomolybdenum]", "note": "It binds more strongly beyond a barrier to its entry. It's held by a transfer of charge, with no bond, and so this depends on its coverage.", "r²SCAN+rVV10": -0.73, "rev-vdW-DF2": -0.63, "optB88-vdW": -0.78}], "agreement": {"margin": 0.1, "all methods": {"on_each_member's_sign": {"agree": 3, "disagree": 0}, "on_each_pair's_order": {"agree": 3, "disagree": 0}}, "rev-vdW-DF2 against r²SCAN+rVV10": {"on_each_member's_sign": {"agree": 3, "disagree": 0}, "on_each_pair's_order": {"agree": 3, "disagree": 0}, "mean_difference": 0.18, "mean_absolute_difference_as_percent_of_the_mean_size": 19.3, "mean_absolute_difference_in_changes_between_members_as_percent_of_their_mean_size": 20.5}, "optB88-vdW against r²SCAN+rVV10": {"on_each_member's_sign": {"agree": 3, "disagree": 0}, "on_each_pair's_order": {"agree": 3, "disagree": 0}, "mean_difference": -0.0133, "mean_absolute_difference_as_percent_of_the_mean_size": 9.3, "mean_absolute_difference_in_changes_between_members_as_percent_of_their_mean_size": 16.5}}}, {"quantity": "the energy of the fastest reaction's top on the full layer, from the reactants, in eV", "methods_and_checks": ["Plane-wave PAW DFT on slabs in the DFT code. Learned potentials proposed the structures, r²SCAN+rVV10 converged them, and any other method is a single point on those. Energies have no zero-point terms. Each member has the fastest of its searched reactions, by transition-state theory at 250 °C and 10 Pa, so the sort can change along the series. A product can fall back until its by-product leaves, or until a further step uses it up, which is assumed to take a second. An H atom that splits off an arriving molecule on a metal is assumed not to return. The layer is one packing in a small periodic cell, on an ideal slab, and a missing molecule repeats in every cell. A real layer has a range of gaps, and boundaries and dirt, and can spread aside to make room. A co-reactant can also change it, as by hydrolysing a silane's remaining ligands. So these numbers don't say whether a real film grows. No barrier in a layer has been checked against a measurement. Forty cases on layers were searched again, from another seed and with twice the effort. In r²SCAN+rVV10, 76 bound states moved by 0.06 eV on average (5% of the binding), and three were lower by 0.2 to 0.9 eV. 126 reactions' tops moved by 0.15 eV (13% of their mean distance from the gas's level): 12 were lower by 0.2 to 1.3 eV, and 14 higher by 0.2 to 1.0. So the fastest rate at 250 °C moved over a hundredfold on 17 of 75 faces. Both searches share their potentials and their rules for sites, and can miss the same path. These are calculated steps on ideal slabs, and no forecast of whether or where a film grows, even where the methods agree. A rule that we built on such steps called 22 of 50 published cases of selective deposition rightly (44%), where always saying “no selectivity” gets 25."], "members": [{"member": "Mo(CO)₆ [hexacarbonylmolybdenum]", "note": "Mo(CO)₆ → Mo(CO)₅* + CO*. Its top is a constrained structure, and no saddle. Somewhere on its path inhibitors have moved across the face, with no barrier calculated for that.", "r²SCAN+rVV10": 2.68, "rev-vdW-DF2": 3.42, "optB88-vdW": 3.3}, {"member": "MoCl₅ [molybdenum pentachloride]", "note": "[C₄H₁₀N]* + MoCl₅ → Cl* + [C₄H₁₀N]MoCl₄, where the inhibitor's group is in square brackets. Its top is a constrained structure, and no saddle.", "r²SCAN+rVV10": 0.16, "rev-vdW-DF2": 1.26, "optB88-vdW": 1.13}, {"member": "MoO₂Cl₂ [dichlorodioxomolybdenum]", "note": "MoO₂Cl₂ → MoO₂Cl* + Cl*. Its top is a constrained structure, and no saddle. Somewhere on its path inhibitors have moved across the face, with no barrier calculated for that.", "r²SCAN+rVV10": 1.24, "rev-vdW-DF2": 1.71, "optB88-vdW": 1.48}], "agreement": {"margin": 0.1, "all methods": {"on_each_member's_sign": {"agree": 3, "disagree": 0}, "on_each_pair's_order": {"agree": 3, "disagree": 0}}, "rev-vdW-DF2 against r²SCAN+rVV10": {"on_each_member's_sign": {"agree": 3, "disagree": 0}, "on_each_pair's_order": {"agree": 3, "disagree": 0}, "mean_difference": 0.77, "mean_absolute_difference_as_percent_of_the_mean_size": 56.6, "mean_absolute_difference_in_changes_between_members_as_percent_of_their_mean_size": 25.0}, "optB88-vdW against r²SCAN+rVV10": {"on_each_member's_sign": {"agree": 3, "disagree": 0}, "on_each_pair's_order": {"agree": 3, "disagree": 0}, "mean_difference": 0.61, "mean_absolute_difference_as_percent_of_the_mean_size": 44.9, "mean_absolute_difference_in_changes_between_members_as_percent_of_their_mean_size": 29.0}}}, {"quantity": "the whole precursor's adsorption energy on the layer with one molecule missing, in eV", "methods_and_checks": ["Plane-wave PAW DFT on slabs in the DFT code. Learned potentials proposed the structures, r²SCAN+rVV10 converged them, and any other method is a single point on those. Energies have no zero-point terms. Each member has the fastest of its searched reactions, by transition-state theory at 250 °C and 10 Pa, so the sort can change along the series. A product can fall back until its by-product leaves, or until a further step uses it up, which is assumed to take a second. An H atom that splits off an arriving molecule on a metal is assumed not to return. The layer is one packing in a small periodic cell, on an ideal slab, and a missing molecule repeats in every cell. A real layer has a range of gaps, and boundaries and dirt, and can spread aside to make room. A co-reactant can also change it, as by hydrolysing a silane's remaining ligands. So these numbers don't say whether a real film grows. No barrier in a layer has been checked against a measurement. Forty cases on layers were searched again, from another seed and with twice the effort. In r²SCAN+rVV10, 76 bound states moved by 0.06 eV on average (5% of the binding), and three were lower by 0.2 to 0.9 eV. 126 reactions' tops moved by 0.15 eV (13% of their mean distance from the gas's level): 12 were lower by 0.2 to 1.3 eV, and 14 higher by 0.2 to 1.0. So the fastest rate at 250 °C moved over a hundredfold on 17 of 75 faces. Both searches share their potentials and their rules for sites, and can miss the same path. These are calculated steps on ideal slabs, and no forecast of whether or where a film grows, even where the methods agree. A rule that we built on such steps called 22 of 50 published cases of selective deposition rightly (44%), where always saying “no selectivity” gets 25."], "members": [{"member": "Mo(CO)₆ [hexacarbonylmolybdenum]", "note": "It binds more strongly beyond a barrier to its entry.", "r²SCAN+rVV10": -0.53, "rev-vdW-DF2": -0.4, "optB88-vdW": -0.66}, {"member": "MoCl₅ [molybdenum pentachloride]", "note": "It binds more strongly beyond a barrier to its entry. It's held by a transfer of charge, with no bond, and so this depends on its coverage.", "r²SCAN+rVV10": -1.99, "rev-vdW-DF2": -1.58, "optB88-vdW": -1.83}, {"member": "MoO₂Cl₂ [dichlorodioxomolybdenum]", "note": "It binds more strongly beyond a barrier to its entry. It's held by a transfer of charge, with no bond, and so this depends on its coverage.", "r²SCAN+rVV10": -0.98, "rev-vdW-DF2": -0.82, "optB88-vdW": -1.03}], "agreement": {"margin": 0.1, "all methods": {"on_each_member's_sign": {"agree": 3, "disagree": 0}, "on_each_pair's_order": {"agree": 3, "disagree": 0}}, "rev-vdW-DF2 against r²SCAN+rVV10": {"on_each_member's_sign": {"agree": 3, "disagree": 0}, "on_each_pair's_order": {"agree": 3, "disagree": 0}, "mean_difference": 0.233, "mean_absolute_difference_as_percent_of_the_mean_size": 20.0, "mean_absolute_difference_in_changes_between_members_as_percent_of_their_mean_size": 19.2}, "optB88-vdW against r²SCAN+rVV10": {"on_each_member's_sign": {"agree": 3, "disagree": 0}, "on_each_pair's_order": {"agree": 3, "disagree": 0}, "mean_difference": -0.00667, "mean_absolute_difference_as_percent_of_the_mean_size": 9.7, "mean_absolute_difference_in_changes_between_members_as_percent_of_their_mean_size": 19.9}}}, {"quantity": "the energy of the fastest reaction's top on the layer with one molecule missing, from the reactants, in eV", "methods_and_checks": ["Plane-wave PAW DFT on slabs in the DFT code. Learned potentials proposed the structures, r²SCAN+rVV10 converged them, and any other method is a single point on those. Energies have no zero-point terms. Each member has the fastest of its searched reactions, by transition-state theory at 250 °C and 10 Pa, so the sort can change along the series. A product can fall back until its by-product leaves, or until a further step uses it up, which is assumed to take a second. An H atom that splits off an arriving molecule on a metal is assumed not to return. The layer is one packing in a small periodic cell, on an ideal slab, and a missing molecule repeats in every cell. A real layer has a range of gaps, and boundaries and dirt, and can spread aside to make room. A co-reactant can also change it, as by hydrolysing a silane's remaining ligands. So these numbers don't say whether a real film grows. No barrier in a layer has been checked against a measurement. Forty cases on layers were searched again, from another seed and with twice the effort. In r²SCAN+rVV10, 76 bound states moved by 0.06 eV on average (5% of the binding), and three were lower by 0.2 to 0.9 eV. 126 reactions' tops moved by 0.15 eV (13% of their mean distance from the gas's level): 12 were lower by 0.2 to 1.3 eV, and 14 higher by 0.2 to 1.0. So the fastest rate at 250 °C moved over a hundredfold on 17 of 75 faces. Both searches share their potentials and their rules for sites, and can miss the same path. These are calculated steps on ideal slabs, and no forecast of whether or where a film grows, even where the methods agree. A rule that we built on such steps called 22 of 50 published cases of selective deposition rightly (44%), where always saying “no selectivity” gets 25."], "members": [{"member": "Mo(CO)₆ [hexacarbonylmolybdenum]", "note": "Mo(CO)₆ → Mo(CO)₆*, between the inhibitors. Its top is a constrained structure, and no saddle.", "r²SCAN+rVV10": 1.05, "rev-vdW-DF2": 1.46, "optB88-vdW": 1.13}, {"member": "MoCl₅ [molybdenum pentachloride]", "note": "[C₄H₁₀N]* + MoCl₅ → Cl* + [C₄H₁₀N]MoCl₄*, where the inhibitor's group is in square brackets. Its top is a constrained structure, and no saddle.", "r²SCAN+rVV10": -1.62, "rev-vdW-DF2": -0.95, "optB88-vdW": -1.25}, {"member": "MoO₂Cl₂ [dichlorodioxomolybdenum]", "note": "MoO₂Cl₂ → MoOCl₂* + O*. Its top is a constrained structure, and no saddle. Somewhere on its path other bonds changed too, or an inhibitor was pushed up.", "r²SCAN+rVV10": -0.83, "rev-vdW-DF2": -0.51, "optB88-vdW": -0.81}], "agreement": {"margin": 0.1, "all methods": {"on_each_member's_sign": {"agree": 3, "disagree": 0}, "on_each_pair's_order": {"agree": 3, "disagree": 0}}, "rev-vdW-DF2 against r²SCAN+rVV10": {"on_each_member's_sign": {"agree": 3, "disagree": 0}, "on_each_pair's_order": {"agree": 3, "disagree": 0}, "mean_difference": 0.467, "mean_absolute_difference_as_percent_of_the_mean_size": 40.0, "mean_absolute_difference_in_changes_between_members_as_percent_of_their_mean_size": 13.1}, "optB88-vdW against r²SCAN+rVV10": {"on_each_member's_sign": {"agree": 3, "disagree": 0}, "on_each_pair's_order": {"agree": 3, "disagree": 0}, "mean_difference": 0.157, "mean_absolute_difference_as_percent_of_the_mean_size": 13.4, "mean_absolute_difference_in_changes_between_members_as_percent_of_their_mean_size": 13.1}}}]}